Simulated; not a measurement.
{"reaction": "Cu(hfac)(vtms) + AlH3 → CuH(vtms) + AlH2(hfac)", "what": "Exchange of ligands in the gas: hfac on Cu changes places with H on the Al of AlH3.", "abbreviations": {"vtms": "vinyltrimethylsilane, SiC5H12", "hfac": "hexafluoroacetylacetonate, C5HO2F6"}, "about": "One reaction of two uncharged molecules in the gas. The first is a precursor for atomic layer or chemical vapour deposition, a fragment of one or the product of its earlier exchanges, and the other a co-reactant, etchant, by-product or radical that it may meet. Such reactions run where doses overlap, and are only analogues of those on a surface. The reaction was listed by rule, so the same pair may react faster in another way, and its molecules may never have been made. Each is taken as a monomer, though some, such as BH3 and many of Al's, dimerise. Formulas show which atoms are joined, and no multiple bonds.", "method": {"program": "PySCF 2.15.1, in Gaussian basis sets with density fitting. Elements beyond Kr have scalar-relativistic core potentials, and lighter ones no relativity.", "search": "The learned potential OrbMol-v2 searched each molecule's shapes, conformers and spins. It sought the path from random guesses with the bonds half made, and by drawing the free molecules together, and followed each saddle down on both sides. Isomers of one complex are taken to interconvert freely.", "structures": "The lowest few forms of each molecule and the lowest path's saddles were relaxed in ωB97X-D3(BJ), in def2-TZVP with def2-SVP on C and H. So were that path's intermediates, and the reactants' complex and the deepest one where the potential binds them by over 34 kJ/mol, in one whole spin. That functional also gave the harmonic vibrations (by finite differences), the dipoles, the Mayer bond orders and the Hirshfeld charges, whose free atoms are spherical, spin-restricted Hartree–Fock ones.", "energies": "Single points on those structures in def2-TZVPD, with no counterpoise correction. ωB97M-V is the main method, and each molecule has the spin that is lowest in it. Open shells are unrestricted, and so is a singlet saddle, pair's complex or molecule with a partly filled d shell, where ωB97X-D3(BJ) finds that lower. Those states were tested for stability only in that functional, from which the others start. The d⁰ molecules of Cr, Ru and Os were tested too, unless a doubt says otherwise, but are taken as open shells only where all four functionals prefer that by 8 kJ/mol or more, since exact exchange favours it. Other singlet molecules are restricted and untested. r²SCAN has no exact exchange, and usually puts barriers too low. Spin–orbit coupling is left out, but for the levels of free O, OH and halogen atoms, which are from separate first-order PBE0 runs in our DFT code.", "thermal_terms": "Ideal gases at 1 bar, of rigid rotors with unscaled harmonic vibrations, each in one conformer. The entropy of modes under about 100 cm⁻¹ is damped by Grimme's formula. All the methods share these terms.", "rates": "Transition-state theory from the free reactants over each saddle, with Eckart's tunnelling. That is in series with their meeting, as hard spheres 5 Å across, and with the products' parting, by detailed balance with such a meeting (or for a single product, with its falling apart at kT/h). They're forward rates, in the limit of high pressure, with any complex in a steady state. An error of 10 kJ/mol changes one eightfold at 300 °C. The shared entropies' error can be tenfold too, and isn't in the spread."}, "known_errors": ["Against measurements on small molecules, ωB97M-V missed three of our five marks. Its reaction enthalpies are off by 7 kJ/mol on average (8%) in 27 cases with no transition metal, which passed, and by 20 (24%) in 14 with one, which missed. Its 16 rates of abstraction are off threefold on average, which passed. Its 12 other rates are off twentyfold, and their changes between like cases by 106%, which missed. The worst are its only two of transition metals: Ti(NMe2)4 with NH3 is ten million times too slow, for no known reason, and Fe(CO)4 with H2, which changes spin, 20,000 times too fast. Its 20 activation energies are off by 7 kJ/mol (42%), which missed. In that order CCSD(T), which lacks that Ti case, is off by 6%, 16%, elevenfold, eightfold and 21%. Four more cases have no calculated rate. Nearly all the rates are of silanes and germanes, and none is of Mo, W, Ru, Rh or Ir, nor of an exchange between centres, a silylation, an addition to an oxo or a transfer of O.", "In 47 random cases with a rate, most of them small, a separate search from other random starts gave one over ten times higher in 1 (2%), by 300,000 times, and over ten times lower in 2.", "DFT refines only the potential's lowest saddle for a stage, unless that fails. "], "molecules": {"Cu(hfac)(vtms)": {"spin": "singlet", "reacting_bonds": ["Cu–O 1.97 Å, order 0.43; summed over that group's 2 donor atoms, 0.84"], "charges_e": ["Cu +0.46"], "dipole_D": 4.08, "symmetry_number": 1}, "AlH3": {"spin": "singlet", "reacting_bonds": ["Al–H 1.59 Å, order 0.95"], "charges_e": ["Al +0.49"], "dipole_D": 0.0, "symmetry_number": 6}, "CuH(vtms)": {"spin": "singlet", "reacting_bonds": ["Cu–H 1.53 Å, order 0.97"], "charges_e": ["Cu +0.21"], "dipole_D": 4.7, "symmetry_number": 1}, "AlH2(hfac)": {"spin": "singlet", "reacting_bonds": ["Al–O 1.87 Å, order 0.64; summed over that group's 2 donor atoms, 1.28"], "charges_e": ["Al +0.45"], "dipole_D": 2.13, "symmetry_number": 2}}, "reaction_enthalpy_at_298_K_kJ_mol": {"ωB97M-V": -67.4, "PW6B95-D3(BJ)": -67.8, "PBE0-D3(BJ)": -62.7, "r²SCAN-D4": -58.8, "range": "9.0 kJ/mol, 14% of their mean size", "signs": "agree"}, "of_which_zero_point_kJ_mol": 5.6, "reaction_entropy_at_298_K_J_mol_K": 30.1, "ωB97M-V_reaction_free_energy_at_1_bar_kJ_mol": {"100 °C": -79.4, "200 °C": -83.5, "300 °C": -87.8, "400 °C": -92.3}, "paths": [{"whole_spin": "singlet", "tries": 116, "path": "The lowest found. A lower one may exist.", "stages": [{"no_barrier": "On the potential the free reactants can fall together into an intermediate with both the old and the new bonds with no barrier. ωB97X-D3(BJ) single points at 24 places on that approach, from +5 to -150 kJ/mol over those molecules in their lowest spins, show none over 4 kJ/mol, though one between two of them wouldn't show, and that functional and basis tend to bind more than ωB97M-V does."}, {"saddle_between": "an intermediate with both the old and the new bonds and the products' complex, by descents on the potential, whose saddle is like this one", "imaginary_mode_cm-1": "101i", "enthalpy_over_the_free_reactants_at_298_K_kJ_mol": {"ωB97M-V": -135.0, "PW6B95-D3(BJ)": -143.4, "PBE0-D3(BJ)": -138.9, "r²SCAN-D4": -138.9, "range": "8.4 kJ/mol, 6% of their mean size", "signs": "agree"}, "of_which_zero_point_kJ_mol": 14.3, "entropy_at_298_K_J_mol_K": -173.9, "parting": ["Cu–O 2.75 Å, order 0.00", "Al–H 1.74 Å, order 0.51"], "forming": ["Cu–H 1.69 Å, order 0.43", "Al–O 1.82 Å, order 0.73; summed over that group's 2 donor atoms, 0.95"], "other_bonds_between_the_two": ["Cu–Al 2.37 Å, order 0.45", "Cu–H 1.71 Å, order 0.35"], "charge_on_the_first_reactants_atoms_e": 0.17, "structure_Å": "Cu 0.00 0.00 0.00; C -1.22 1.57 -0.53; H -0.77 2.44 -0.03; H -2.23 1.31 -0.20; C -0.64 1.02 -1.65; H -1.24 0.28 -2.21; Si 0.93 1.69 -2.45; C 1.69 2.91 -1.26; H 1.04 3.79 -1.12; H 2.66 3.27 -1.65; H 1.88 2.46 -0.28; C 0.43 2.54 -4.04; H -0.05 1.83 -4.74; H -0.28 3.36 -3.85; H 1.31 2.96 -4.55; C 2.10 0.29 -2.82; H 1.61 -0.49 -3.42; H 2.47 -0.18 -1.90; H 2.97 0.66 -3.39; O 2.55 0.00 1.02; C 3.77 -0.09 1.17; C 4.47 -1.23 1.65; H 5.55 -1.21 1.76; C 3.75 -2.35 1.99; O 2.49 -2.52 1.92; C 4.48 -3.60 2.53; F 5.81 -3.43 2.57; F 4.22 -4.66 1.76; F 4.06 -3.87 3.78; C 4.59 1.17 0.78; F 4.04 2.27 1.30; F 5.87 1.10 1.19; F 4.59 1.30 -0.56; Al 0.96 -1.71 1.32; H 0.82 -1.46 -0.37; H -0.05 -2.84 1.80; H 0.11 -0.24 1.67"}], "lowest_complexes_found": [{"what": "the products' complex", "enthalpy_over_the_free_reactants_at_298_K_kJ_mol": {"ωB97M-V": -181.7, "PW6B95-D3(BJ)": -188.0, "PBE0-D3(BJ)": -190.6, "r²SCAN-D4": -196.5, "range": "14.8 kJ/mol, 8% of their mean size", "signs": "agree"}, "entropy_at_298_K_J_mol_K": -166.9, "parting": ["Cu–O 3.40 Å, order 0.00", "Al–H 1.82 Å, order 0.46"], "forming": ["Cu–H 1.62 Å, order 0.42", "Al–O 1.88 Å, order 0.64; summed over that group's 2 donor atoms, 1.21"], "other_bonds_between_the_two": ["Cu–Al 2.38 Å, order 0.49", "Cu–H 1.63 Å, order 0.44"], "charge_on_the_first_reactants_atoms_e": 0.19}, {"what": "an intermediate with both the old and the new bonds", "enthalpy_over_the_free_reactants_at_298_K_kJ_mol": {"ωB97M-V": -142.0, "PW6B95-D3(BJ)": -146.9, "PBE0-D3(BJ)": -145.0, "r²SCAN-D4": -144.1, "range": "4.9 kJ/mol, 3% of their mean size", "signs": "agree"}, "entropy_at_298_K_J_mol_K": -156.0, "parting": ["Cu–O 2.38 Å, order 0.07", "Al–H 1.70 Å, order 0.62"], "forming": ["Cu–H 1.72 Å, order 0.32", "Al–O 1.77 Å, order 0.77"], "other_bonds_between_the_two": ["Cu–Al 2.35 Å, order 0.47", "Cu–H 1.73 Å, order 0.37"], "charge_on_the_first_reactants_atoms_e": 0.12}, {"what": "the reactants' complex", "enthalpy_over_the_free_reactants_at_298_K_kJ_mol": {"ωB97M-V": -71.5, "PW6B95-D3(BJ)": -69.0, "PBE0-D3(BJ)": -69.7, "r²SCAN-D4": -63.6, "range": "7.9 kJ/mol, 12% of their mean size", "signs": "agree"}, "entropy_at_298_K_J_mol_K": -155.6, "parting": ["Cu–O 2.11 Å, order 0.30; summed over that group's 2 donor atoms, 0.45", "Al–H 1.67 Å, order 0.61"], "forming": ["Cu–H 1.65 Å, order 0.39", "Al–O 3.27 Å, order 0.00"], "other_bonds_between_the_two": ["Cu–Al 2.92 Å, order 0.20", "C–Al 2.18 Å, order 0.49"], "charge_on_the_first_reactants_atoms_e": 0.21}]}], "rates": {"°C": [100, 200, 300, 400], "log10_rate_constant_cm3_per_molecule_and_s": {"ωB97M-V": [-9.4, -9.3, -9.3, -9.2], "PW6B95-D3(BJ)": [-9.4, -9.3, -9.3, -9.2], "PBE0-D3(BJ)": [-9.4, -9.3, -9.3, -9.2], "r²SCAN-D4": [-9.4, -9.3, -9.3, -9.2], "range": [0.0, 0.0, 0.0, 0.0]}, "ωB97M-V_log10_chance_per_collision": [0.0, 0.0, 0.0, 0.0], "ωB97M-V_limited_at_300_°C_by": "the reactants' meeting, so this is only a ceiling, and the need to line up can make the real rate far lower", "ωB97M-V_tunnelling_factor_at_the_highest_saddle": [1.0, 1.0, 1.0, 1.0]}, "doubts": ["Some of these results are doubtful; see the notes after them."], "notes_on_the_results": {"doubts": ["Its highest saddle lies below the free reactants in electronic energy, where transition-state theory overstates the rate."]}, "run_times": ["search over shapes, conformers and spins, with the learned potential OrbMol-v2 (33 atoms): 151 s on 16 vCPUs (AMD EPYC).", "ωB97X-D3(BJ) relaxations and vibrations, and single points in four functionals, in PySCF (33 atoms): 8,057 s on 32 vCPUs (AMD EPYC).", "search over shapes, conformers and spins, with the learned potential OrbMol-v2, 3 runs (4 to 20 atoms): 13 to 71 s each on 4 vCPUs (AMD EPYC, Intel Xeon).", "ωB97X-D3(BJ) relaxations and vibrations, and single points in four functionals, in PySCF (4 atoms): 15 s on 4 vCPUs (AMD EPYC).", "ωB97X-D3(BJ) relaxations and vibrations, and single points in four functionals, in PySCF (20 atoms): 1,441 s on 8 vCPUs (AMD EPYC).", "ωB97X-D3(BJ) relaxations and vibrations, and single points in four functionals, in PySCF (17 atoms): 1,351 s on 16 vCPUs (AMD EPYC).", "search for a reaction's path, with the learned potential OrbMol-v2 (37 atoms): 1,836 s on 16 vCPUs (AMD EPYC).", "ωB97X-D3(BJ) single points along a path, in PySCF (37 atoms): 2,348 s on 32 vCPUs (AMD EPYC).", "ωB97X-D3(BJ) saddle search and vibrations, and single points in four functionals, in PySCF (37 atoms): 9,478 s on 32 vCPUs (AMD EPYC).", "ωB97X-D3(BJ) relaxation of a complex, its vibrations, and single points in four functionals, in PySCF, 3 runs (37 atoms): 12,938 to 14,160 s each on 32 vCPUs (AMD EPYC)."]}